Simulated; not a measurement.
{"series": "Local modes of N_S(-1) across hosts", "what_changes": "the host", "about": "These values are gathered from the members' own records, and the series may have further members that aren't given here. A pair of members is compared in the methods that have both. The methods disagree on it if two put it in opposite orders, each by more than any stated margin, and it's otherwise too close to tell if one is within that margin. Signs are counted likewise. A percentage is null where the mean size is within the margin. Agreement between methods doesn't show that they're right.", "quantities": [{"quantity": "the harmonic wavenumber of the highest local vibrational mode of the defect's light atoms and their neighbours, in cm⁻¹", "methods_and_checks": ["Plane-wave PAW DFT in VASP, by finite displacements, in cells of 64 to 224 sites. Each method relaxes the defect itself, on one fixed lattice. A mode counts as local only outside the host's phonon bands, so a defect with none may still vibrate faster than one whose mode lies in a gap between them. Another method's value is for the mode that is highest in r²SCAN, though it may not be that method's own highest. It's r²SCAN's value times their ratio, which may be from a smaller cell or fewer k-points. A small v is a vacancy. For modes of heavier atoms, r²SCAN passed a check against 45 measured lines in semiconductors, with none in an oxide. It found no mode for one. Its harmonic values of the rest were 2.0% off on average and 9% at worst, and its changes between defects in one host were 8% off, with the right sign in 269 of the 270 that were over 3%. HSE06 was about 2% off, and PBEsol and RPBE 3 to 4% too low."], "members": [{"member": "bulk 2H-MoS₂", "note": "In r²SCAN it lies 23% above the host's phonon bands. The light atom with the largest share is N (87%), which is nearest to Mo at 2.02 Å and Mo at 2.02 Å.", "r²SCAN": 586.0, "HSE06": 595.0, "PBEsol": 572.0, "RPBE": 564.0}, {"member": "bulk 2H-WS₂", "note": "In r²SCAN it lies 34% above the host's phonon bands. The light atom with the largest share is N (90%), which is nearest to W at 2.02 Å and W at 2.02 Å.", "r²SCAN": 602.0, "HSE06": 611.0, "PBEsol": 588.0, "RPBE": 580.0}, {"member": "zinc-blende ZnS", "note": "In r²SCAN it lies 62% above the host's phonon bands. The light atom with the largest share is N (91%), which is nearest to Zn at 1.96 Å and Zn at 1.96 Å.", "r²SCAN": 568.0, "HSE06": 578.0, "PBEsol": 551.0, "RPBE": 557.0}], "agreement": {"margin": 10.0, "all methods": {"on_each_member's_sign": {"agree": 3, "disagree": 0}, "on_each_pair's_order": {"agree": 2, "disagree": 0, "too_close_to_tell": 1}}, "HSE06 against r²SCAN": {"on_each_member's_sign": {"agree": 3, "disagree": 0}, "on_each_pair's_order": {"agree": 3, "disagree": 0}, "mean_difference": 9.33, "mean_absolute_difference_as_percent_of_the_mean_size": 1.6, "mean_absolute_difference_in_changes_between_members_as_percent_of_their_mean_size": 2.9}, "PBEsol against r²SCAN": {"on_each_member's_sign": {"agree": 3, "disagree": 0}, "on_each_pair's_order": {"agree": 3, "disagree": 0}, "mean_difference": -15.0, "mean_absolute_difference_as_percent_of_the_mean_size": 2.6, "mean_absolute_difference_in_changes_between_members_as_percent_of_their_mean_size": 8.8}, "RPBE against r²SCAN": {"on_each_member's_sign": {"agree": 3, "disagree": 0}, "on_each_pair's_order": {"agree": 2, "disagree": 0, "too_close_to_tell": 1}, "mean_difference": -18.3, "mean_absolute_difference_as_percent_of_the_mean_size": 3.1, "mean_absolute_difference_in_changes_between_members_as_percent_of_their_mean_size": 32.4}}}]}